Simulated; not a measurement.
{"material": "Fm-3m ThO₂(110) on P6₃/mmc MoS₂(0001)", "family": "junctions of semiconductors and insulators", "design": {"substrate": "MoS2", "film": "ThO2", "fit": 1}, "method": "One abrupt interface between two stoichiometric slabs in vacuum, at 0 K, with the film strained to the substrate. Indices are on the axes of each space group's standard setting. Each crystal was relaxed beforehand in r²SCAN+rVV10 in VASP. The learned potential PET-MAD ranked its faces and endings, and with D3 chose the arrangement, and but for magnetic metals and some other magnets set the film's thinning and inner displacements and each slab's far face, which DFT holds as they are. r²SCAN+rVV10 in our DFT code (PAW, 480 eV, dipole correction) relaxed up to 6 Å on each side of the interface, and the same atoms of each slab alone, for up to three pairs of endings. The values are those of the pair with the highest work of separation less the cost of its two cuts, which is the potential's less what the bare slabs gain in DFT. Band edges are those of the unstrained bulk crystals in HSE06, plus any spin–orbit shift from r²SCAN in VASP, lined up by the atoms' potentials in each slab's middle, and followed to the interface along any field there.", "check_against_measurements": {"summary": "The valence offsets were compared with published measurements on 103 pairs, whatever face was measured, and the conduction offsets on 40, many of them derived from measured gaps. They were 0.91 and 0.93 eV off (root mean square). Half of the valence offsets were within 0.38 eV, but 19 missed by over 1 eV, and the worst by 3.9 eV. Sorted afterwards, those with a face that is said to be made neutral by a partly filled plane, or with a warning of a field, did no better than predicting no change, and those with a gap of over 6 eV were about 1.2 eV off. The work and the dipole are unchecked. About a fifth of the library was added after this comparison: most of its magnets, ordered alloys and semimetals, every crystal of over 24 atoms, and those with Pr, Nd or a noble gas.", "properties": {"valence offset": {"bar": "missed, with a mean error in a change of 0.92 eV, against a bar of 0.35 and 1.76 for predicting no change", "least_change_taken_as_resolved": "0.95 eV"}, "conduction offset": {"bar": "missed, with a mean error in a change of 0.70 eV, against a bar of 0.35 and 1.42 for predicting no change", "least_change_taken_as_resolved": "0.95 eV"}}}, "known_limit": "Our DFT code often warns that a k-mesh, which is shifted off Γ, lacks the crystal's symmetry. For 107 bulk crystals with that warning, the HSE06 gaps were within 0.1 eV of VASP's. Its effect on the slabs is untested.", "warnings": ["Nothing tests how far the two crystals would react in time, or whether this interface could be grown. Other faces, endings or oxygen contents can give very different values."], "substrate": {"formula": "MoS2", "space_group": "P6_3/mmc", "lattice_lengths_A": [3.175, 3.175, 12.402], "face": "(0001)", "cells_in_the_ending": 1, "outer_planes_before_relaxing": "S, Mo at 1.6 Å", "on_the_relaxed_bare_face": "each element's outermost atom lies at a depth of 0.0 Å for S and 1.6 Å for Mo", "hse06_gap_eV": 1.45, "r2scan_rvv10_gap_without_spin_orbit_coupling_eV": 1.01, "spin_orbit_coupling_included": true, "bare_ionisation_energy_eV": 5.73, "bare_electron_affinity_eV": 4.29}, "film": {"formula": "ThO2", "space_group": "Fm-3m", "lattice_lengths_A": [5.59, 5.59, 5.59], "face": "(110)", "cells_in_the_ending": 1, "outer_planes_before_relaxing": "ThO₂, ThO₂ at 2.0 Å", "on_the_relaxed_bare_face": "each element's outermost atom lies at a depth of 0.0 Å for O and 0.1 Å for Th", "note": "The lattice lengths are the unstrained crystal's, and the bare levels the strained film's.", "hse06_gap_eV": 6.03, "r2scan_rvv10_gap_without_spin_orbit_coupling_eV": 4.88, "spin_orbit_coupling_included": true, "bare_ionisation_energy_eV": 5.71, "bare_electron_affinity_eV": -0.33}, "fit": "4 cells of ThO₂(110) on 10 of MoS₂(0001), with [001] along [1-100], in 87.3 Å² and 240 atoms; the film is strained by +0.4% and −1.6% in the plane and +0.5% along its normal", "values": {"valence_offset_eV": -0.39, "conduction_offset_eV": 4.2, "work_of_separation_J_per_m2": 0.48, "shortest_distance_across_A": 3.15, "interface_dipole_eV": -0.41, "alignment": "straddling (type I), with the lower conduction edge in MoS₂ and the higher valence edge in MoS₂"}, "standard_errors": {}, "definitions": {"valence_offset_eV": "The film's valence edge less the substrate's.", "conduction_offset_eV": "The film's conduction edge less the substrate's.", "work_of_separation_J_per_m2": "The energy to part the interface into two relaxed slabs, with the film still strained.", "shortest_distance_across_A": "The shortest distance between an atom of the substrate and one of the film.", "interface_dipole_eV": "How far joining raises the film's levels against the substrate's, from where a common vacuum level puts them."}, "search": ["the learned potential PET-MAD, with D3's dispersion, relaxed 32 placings, and has a work of separation of 0.73 J/m² for this one", "MoS₂ ends, before relaxing and in one cell of its face, in S, Mo at 1.6 Å", "ThO₂ ends, before relaxing and in one cell of its face, in ThO₂, ThO₂ at 2.0 Å"], "other_endings": [], "bonding": "shortest distance across 3.15 Å (Th–S, the film's atom first); contacts within 1.17 times their covalent radii and 0.7 Å of both atoms' shortest: Th–S 5.7 per nm² at 3.15–3.45 Å", "structure": {"cell_A": [[0.0, 5.499, 0.0], [-15.874, 0.0, 0.0], [0.0, 0.0, 56.0]], "symbols": "S Mo S S Mo S S Mo S S Mo S S Mo S S Mo S S Mo S S Mo S S Mo S S Mo S S Mo S S Mo S S Mo S S Mo S S Mo S S Mo S S Mo S S Mo S S Mo S S Mo S S Mo S S Mo S S Mo S S Mo S S Mo S S Mo S S Mo S S Mo S S Mo S S Mo S S Mo S S Mo S S Mo S S Mo S S Mo S S Mo S S Mo S S Mo S S Mo S S Mo S Th O O Th O O Th O O Th O O Th O O Th O O Th O O Th O O Th O O Th O O Th O O Th O O Th O O Th O O Th O O Th O O Th O O Th O O Th O O Th O O Th O O Th O O Th O O Th O O Th O O Th O O Th O O Th O O Th O O Th O O Th O O Th O O Th O O Th O O Th O O Th O O Th O O Th O O Th O O Th O O", "substrate_atoms": 120, "positions_from_the_learned_potential_A": [[-11.11, 0.92, 6.83], [-12.7, 1.83, 8.38], [-11.11, 0.92, 9.94], [-12.7, 1.83, 12.99], [-11.11, 0.92, 14.54], [-12.7, 1.83, 16.1], [-11.11, 0.92, 19.19], [-12.7, 1.83, 20.75], [-11.11, 0.92, 22.3], [-12.7, 1.85, 25.31], [-11.12, 0.92, 26.86], [-12.71, 1.85, 28.4], [-12.7, 3.67, 6.83], [-14.29, 4.58, 8.38], [-12.7, 3.67, 9.94], [-14.29, 4.58, 12.99], [-12.7, 3.67, 14.54], [-14.29, 4.58, 16.1], [-12.7, 3.67, 19.19], [-14.29, 4.58, 20.75], [-12.7, 3.67, 22.3], [-14.28, 4.6, 25.3], [-12.7, 3.69, 26.87], [-14.28, 4.6, 28.43], [-7.94, 0.92, 6.83], [-9.53, 1.83, 8.38], [-7.94, 0.92, 9.94], [-9.52, 1.83, 12.99], [-7.94, 0.92, 14.54], [-9.52, 1.83, 16.1], [-7.94, 0.92, 19.19], [-9.52, 1.83, 20.75], [-7.94, 0.92, 22.3], [-9.52, 1.85, 25.31], [-7.93, 0.91, 26.86], [-9.53, 1.85, 28.39], [-9.53, 3.67, 6.83], [-11.11, 4.58, 8.38], [-9.53, 3.67, 9.94], [-11.11, 4.58, 12.99], [-9.52, 3.67, 14.54], [-11.11, 4.58, 16.1], [-9.52, 3.67, 19.19], [-11.11, 4.58, 20.75], [-9.52, 3.67, 22.3], [-11.11, 4.59, 25.3], [-9.51, 3.69, 26.87], [-11.1, 4.6, 28.43], [-4.76, 0.92, 6.83], [-6.35, 1.83, 8.38], [-4.76, 0.92, 9.94], [-6.35, 1.83, 12.99], [-4.76, 0.92, 14.54], [-6.35, 1.83, 16.1], [-4.76, 0.92, 19.19], [-6.35, 1.83, 20.75], [-4.76, 0.92, 22.3], [-6.34, 1.85, 25.31], [-4.76, 0.91, 26.86], [-6.34, 1.85, 28.39], [-6.35, 3.67, 6.83], [-7.94, 4.58, 8.38], [-6.35, 3.67, 9.94], [-7.94, 4.58, 12.99], [-6.35, 3.67, 14.54], [-7.94, 4.58, 16.1], [-6.35, 3.67, 19.19], [-7.94, 4.58, 20.75], [-6.35, 3.67, 22.3], [-7.93, 4.59, 25.3], [-6.34, 3.69, 26.86], [-7.92, 4.59, 28.43], [-1.59, 0.92, 6.83], [-3.18, 1.83, 8.38], [-1.59, 0.92, 9.94], [-3.17, 1.83, 12.99], [-1.59, 0.92, 14.54], [-3.17, 1.83, 16.1], [-1.59, 0.92, 19.19], [-3.17, 1.83, 20.75], [-1.59, 0.92, 22.3], [-3.16, 1.85, 25.31], [-1.57, 0.92, 26.86], [-3.16, 1.85, 28.39], [-3.18, 3.67, 6.83], [-4.76, 4.58, 8.38], [-3.18, 3.67, 9.94], [-4.76, 4.58, 12.99], [-3.17, 3.67, 14.54], [-4.76, 4.58, 16.1], [-3.17, 3.67, 19.19], [-4.76, 4.58, 20.75], [-3.17, 3.67, 22.3], [-4.76, 4.59, 25.3], [-3.17, 3.69, 26.86], [-4.76, 4.59, 28.42], [-14.29, 0.92, 6.83], [-0.0, 1.83, 8.38], [-14.29, 0.92, 9.94], [-0.0, 1.83, 12.99], [-14.29, 0.92, 14.54], [-0.0, 1.83, 16.1], [-14.29, 0.92, 19.19], [-0.0, 1.83, 20.75], [-14.29, 0.92, 22.3], [-15.86, 1.85, 25.3], [-14.28, 0.92, 26.85], [-15.85, 1.85, 28.39], [-0.0, 3.67, 6.83], [-1.59, 4.58, 8.38], [-0.0, 3.67, 9.94], [-1.59, 4.58, 12.99], [-0.0, 3.67, 14.54], [-1.59, 4.58, 16.1], [-0.0, 3.67, 19.19], [-1.59, 4.58, 20.75], [-0.0, 3.67, 22.3], [-1.58, 4.59, 25.3], [-15.86, 3.69, 26.87], [-1.59, 4.59, 28.43], [-4.37, 4.47, 49.08], [-2.39, 0.27, 49.17], [-2.39, 3.17, 49.17], [-2.39, 1.72, 47.38], [-4.38, 3.12, 47.27], [-4.38, 0.33, 47.27], [-4.38, 4.48, 45.27], [-2.4, 0.35, 45.28], [-2.4, 3.1, 45.28], [-2.4, 1.73, 43.31], [-4.38, 3.1, 43.31], [-4.38, 0.35, 43.31], [-4.38, 4.48, 41.32], [-2.4, 0.35, 41.32], [-2.4, 3.1, 41.32], [-2.4, 1.73, 39.33], [-4.38, 3.1, 39.33], [-4.38, 0.35, 39.33], [-4.38, 4.48, 37.35], [-2.4, 0.35, 37.35], [-2.4, 3.1, 37.35], [-2.39, 1.73, 35.36], [-4.38, 3.1, 35.39], [-4.38, 0.35, 35.39], [-4.38, 4.47, 33.29], [-2.39, 0.36, 33.4], [-2.4, 3.08, 33.4], [-2.39, 1.72, 31.52], [-4.38, 3.02, 31.52], [-4.38, 0.42, 31.52], [-8.34, 4.47, 49.08], [-6.36, 0.27, 49.17], [-6.36, 3.17, 49.17], [-6.36, 1.72, 47.38], [-8.35, 3.12, 47.27], [-8.35, 0.33, 47.27], [-8.35, 4.48, 45.27], [-6.36, 0.35, 45.28], [-6.36, 3.1, 45.28], [-6.36, 1.73, 43.31], [-8.35, 3.1, 43.31], [-8.35, 0.35, 43.31], [-8.35, 4.48, 41.32], [-6.36, 0.35, 41.32], [-6.36, 3.1, 41.32], [-6.36, 1.73, 39.33], [-8.35, 3.1, 39.33], [-8.35, 0.35, 39.33], [-8.35, 4.48, 37.35], [-6.36, 0.35, 37.35], [-6.36, 3.1, 37.35], [-6.36, 1.73, 35.37], [-8.35, 3.1, 35.38], [-8.35, 0.35, 35.39], [-8.35, 4.47, 33.28], [-6.36, 0.36, 33.41], [-6.36, 3.09, 33.41], [-6.35, 1.72, 31.55], [-8.35, 3.02, 31.52], [-8.35, 0.42, 31.52], [-12.31, 4.47, 49.08], [-10.33, 0.27, 49.17], [-10.33, 3.17, 49.17], [-10.33, 1.72, 47.38], [-12.31, 3.12, 47.27], [-12.32, 0.33, 47.27], [-12.32, 4.48, 45.27], [-10.33, 0.35, 45.28], [-10.33, 3.1, 45.28], [-10.33, 1.73, 43.31], [-12.32, 3.1, 43.31], [-12.32, 0.35, 43.31], [-12.32, 4.48, 41.32], [-10.33, 0.35, 41.32], [-10.33, 3.1, 41.32], [-10.33, 1.73, 39.33], [-12.32, 3.1, 39.33], [-12.32, 0.35, 39.33], [-12.32, 4.48, 37.35], [-10.33, 0.35, 37.35], [-10.33, 3.1, 37.35], [-10.33, 1.73, 35.36], [-12.32, 3.1, 35.38], [-12.32, 0.35, 35.38], [-12.32, 4.47, 33.28], [-10.33, 0.37, 33.4], [-10.33, 3.08, 33.4], [-10.32, 1.72, 31.52], [-12.31, 3.02, 31.52], [-12.32, 0.42, 31.51], [-0.41, 4.47, 49.08], [-14.3, 0.27, 49.17], [-14.3, 3.17, 49.17], [-14.3, 1.72, 47.38], [-0.41, 3.12, 47.27], [-0.41, 0.33, 47.27], [-0.41, 4.48, 45.27], [-14.3, 0.35, 45.28], [-14.3, 3.1, 45.28], [-14.3, 1.73, 43.31], [-0.41, 3.1, 43.31], [-0.41, 0.35, 43.31], [-0.41, 4.48, 41.32], [-14.3, 0.35, 41.32], [-14.3, 3.1, 41.32], [-14.3, 1.73, 39.33], [-0.41, 3.1, 39.33], [-0.41, 0.35, 39.33], [-0.41, 4.48, 37.35], [-14.3, 0.35, 37.35], [-14.3, 3.1, 37.35], [-14.3, 1.73, 35.35], [-0.41, 3.1, 35.38], [-0.41, 0.35, 35.38], [-0.41, 4.47, 33.28], [-14.3, 0.37, 33.39], [-14.3, 3.08, 33.39], [-14.29, 1.72, 31.51], [-0.42, 3.02, 31.52], [-0.41, 0.42, 31.51]], "relaxed_positions_A": [[-11.11, 0.92, 6.83], [-12.7, 1.83, 8.38], [-11.11, 0.92, 9.94], [-12.7, 1.83, 12.99], [-11.11, 0.92, 14.54], [-12.7, 1.83, 16.1], [-11.11, 0.92, 19.19], [-12.7, 1.83, 20.75], [-11.11, 0.92, 22.3], [-12.7, 1.83, 25.41], [-11.12, 0.9, 26.95], [-12.7, 1.82, 28.51], [-12.7, 3.67, 6.83], [-14.29, 4.58, 8.38], [-12.7, 3.67, 9.94], [-14.29, 4.58, 12.99], [-12.7, 3.67, 14.54], [-14.29, 4.58, 16.1], [-12.7, 3.67, 19.19], [-14.29, 4.58, 20.75], [-12.7, 3.67, 22.3], [-14.28, 4.57, 25.41], [-12.7, 3.66, 26.97], [-14.29, 4.57, 28.54], [-7.94, 0.92, 6.83], [-9.53, 1.83, 8.38], [-7.94, 0.92, 9.94], [-9.52, 1.83, 12.99], [-7.94, 0.92, 14.54], [-9.52, 1.83, 16.1], [-7.94, 0.92, 19.19], [-9.52, 1.83, 20.75], [-7.94, 0.92, 22.3], [-9.54, 1.82, 25.39], [-7.94, 0.89, 26.92], [-9.51, 1.82, 28.48], [-9.53, 3.67, 6.83], [-11.11, 4.58, 8.38], [-9.53, 3.67, 9.94], [-11.11, 4.58, 12.99], [-9.52, 3.67, 14.54], [-11.11, 4.58, 16.1], [-9.52, 3.67, 19.19], [-11.11, 4.58, 20.75], [-9.52, 3.67, 22.3], [-11.12, 4.57, 25.4], [-9.52, 3.67, 26.94], [-11.1, 4.57, 28.53], [-4.76, 0.92, 6.83], [-6.35, 1.83, 8.38], [-4.76, 0.92, 9.94], [-6.35, 1.83, 12.99], [-4.76, 0.92, 14.54], [-6.35, 1.83, 16.1], [-4.76, 0.92, 19.19], [-6.35, 1.83, 20.75], [-4.76, 0.92, 22.3], [-6.35, 1.82, 25.37], [-4.76, 0.89, 26.92], [-6.35, 1.82, 28.45], [-6.35, 3.67, 6.83], [-7.94, 4.58, 8.38], [-6.35, 3.67, 9.94], [-7.94, 4.58, 12.99], [-6.35, 3.67, 14.54], [-7.94, 4.58, 16.1], [-6.35, 3.67, 19.19], [-7.94, 4.58, 20.75], [-6.35, 3.67, 22.3], [-7.94, 4.57, 25.37], [-6.35, 3.67, 26.92], [-7.93, 4.57, 28.5], [-1.59, 0.92, 6.83], [-3.18, 1.83, 8.38], [-1.59, 0.92, 9.94], [-3.17, 1.83, 12.99], [-1.59, 0.92, 14.54], [-3.17, 1.83, 16.1], [-1.59, 0.92, 19.19], [-3.17, 1.83, 20.75], [-1.59, 0.92, 22.3], [-3.16, 1.82, 25.39], [-1.58, 0.9, 26.95], [-3.19, 1.82, 28.47], [-3.18, 3.67, 6.83], [-4.76, 4.58, 8.38], [-3.18, 3.67, 9.94], [-4.76, 4.58, 12.99], [-3.17, 3.67, 14.54], [-4.76, 4.58, 16.1], [-3.17, 3.67, 19.19], [-4.76, 4.58, 20.75], [-3.17, 3.67, 22.3], [-4.75, 4.57, 25.37], [-3.18, 3.67, 26.94], [-4.77, 4.57, 28.5], [-14.29, 0.92, 6.83], [-0.0, 1.83, 8.38], [-14.29, 0.92, 9.94], [0.0, 1.83, 12.99], [-14.29, 0.92, 14.54], [0.0, 1.83, 16.1], [-14.29, 0.92, 19.19], [0.0, 1.83, 20.75], [-14.29, 0.92, 22.3], [-15.86, 1.83, 25.41], [-14.28, 0.9, 26.96], [-15.87, 1.82, 28.51], [-0.0, 3.67, 6.83], [-1.59, 4.58, 8.38], [-0.0, 3.67, 9.94], [-1.59, 4.58, 12.99], [0.0, 3.67, 14.54], [-1.59, 4.58, 16.1], [0.0, 3.67, 19.19], [-1.59, 4.58, 20.75], [0.0, 3.67, 22.3], [-1.57, 4.57, 25.4], [-15.87, 3.66, 26.97], [-1.59, 4.57, 28.53], [-4.37, 4.49, 49.1], [-2.39, 0.29, 49.2], [-2.39, 3.18, 49.2], [-2.39, 1.74, 47.41], [-4.38, 3.13, 47.3], [-4.38, 0.34, 47.3], [-4.38, 4.49, 45.29], [-2.4, 0.36, 45.31], [-2.4, 3.11, 45.31], [-2.39, 1.74, 43.33], [-4.38, 3.12, 43.33], [-4.38, 0.37, 43.33], [-4.38, 4.49, 41.35], [-2.39, 0.37, 41.35], [-2.39, 3.12, 41.35], [-2.39, 1.74, 39.36], [-4.38, 3.12, 39.36], [-4.38, 0.37, 39.36], [-4.38, 4.49, 37.37], [-2.39, 0.37, 37.37], [-2.39, 3.12, 37.37], [-2.39, 1.74, 35.42], [-4.38, 3.12, 35.4], [-4.38, 0.37, 35.39], [-4.38, 4.49, 33.34], [-2.39, 0.38, 33.41], [-2.4, 3.11, 33.41], [-2.39, 1.74, 31.58], [-4.38, 3.05, 31.49], [-4.38, 0.44, 31.49], [-8.34, 4.49, 49.1], [-6.36, 0.29, 49.2], [-6.36, 3.18, 49.2], [-6.36, 1.74, 47.41], [-8.34, 3.13, 47.3], [-8.35, 0.34, 47.3], [-8.35, 4.49, 45.29], [-6.36, 0.36, 45.31], [-6.36, 3.11, 45.31], [-6.36, 1.74, 43.33], [-8.35, 3.12, 43.33], [-8.35, 0.37, 43.33], [-8.35, 4.49, 41.35], [-6.36, 0.37, 41.35], [-6.36, 3.12, 41.35], [-6.36, 1.74, 39.36], [-8.35, 3.12, 39.36], [-8.35, 0.37, 39.36], [-8.35, 4.49, 37.37], [-6.36, 0.37, 37.37], [-6.36, 3.12, 37.37], [-6.36, 1.74, 35.42], [-8.35, 3.12, 35.39], [-8.35, 0.37, 35.39], [-8.35, 4.49, 33.34], [-6.36, 0.38, 33.42], [-6.36, 3.11, 33.42], [-6.36, 1.75, 31.6], [-8.34, 3.05, 31.49], [-8.35, 0.44, 31.49], [-12.31, 4.49, 49.1], [-10.33, 0.29, 49.2], [-10.33, 3.18, 49.2], [-10.33, 1.74, 47.41], [-12.31, 3.13, 47.3], [-12.32, 0.34, 47.3], [-12.31, 4.49, 45.29], [-10.33, 0.36, 45.31], [-10.33, 3.11, 45.31], [-10.33, 1.74, 43.33], [-12.32, 3.12, 43.33], [-12.32, 0.37, 43.33], [-12.32, 4.49, 41.35], [-10.33, 0.37, 41.35], [-10.33, 3.12, 41.35], [-10.33, 1.74, 39.36], [-12.32, 3.12, 39.36], [-12.32, 0.37, 39.36], [-12.32, 4.49, 37.37], [-10.33, 0.37, 37.37], [-10.33, 3.12, 37.37], [-10.33, 1.74, 35.42], [-12.32, 3.12, 35.39], [-12.32, 0.37, 35.39], [-12.32, 4.49, 33.33], [-10.33, 0.38, 33.41], [-10.33, 3.11, 33.41], [-10.33, 1.74, 31.58], [-12.31, 3.05, 31.49], [-12.32, 0.43, 31.49], [-0.4, 4.49, 49.1], [-14.3, 0.29, 49.2], [-14.3, 3.18, 49.2], [-14.3, 1.74, 47.41], [-0.41, 3.13, 47.3], [-0.41, 0.34, 47.3], [-0.41, 4.49, 45.29], [-14.3, 0.36, 45.31], [-14.3, 3.11, 45.31], [-14.3, 1.74, 43.33], [-0.41, 3.12, 43.33], [-0.41, 0.37, 43.33], [-0.41, 4.49, 41.35], [-14.3, 0.37, 41.35], [-14.3, 3.12, 41.35], [-14.3, 1.74, 39.36], [-0.41, 3.12, 39.36], [-0.41, 0.37, 39.36], [-0.41, 4.49, 37.37], [-14.3, 0.37, 37.37], [-14.3, 3.12, 37.37], [-14.3, 1.74, 35.42], [-0.41, 3.12, 35.39], [-0.41, 0.37, 35.39], [-0.41, 4.49, 33.33], [-14.3, 0.38, 33.4], [-14.3, 3.1, 33.4], [-14.3, 1.74, 31.56], [-0.42, 3.05, 31.49], [-0.41, 0.44, 31.49]], "largest_force_eV_per_A": 0.053}, "run_times": ["structure search with the learned potential PET-MAD and D3 (240 atoms): 519 s on 16 vCPUs (AMD EPYC).", "r²SCAN+rVV10 potentials and edges of a bulk crystal in our DFT code, 2 runs (3 to 6 atoms): 4 to 5 s each on 16 vCPUs (AMD EPYC, Intel Xeon).", "HSE06 band edges of a bulk crystal in our DFT code, 2 runs (3 to 6 atoms): 6 s each on 16 vCPUs (AMD EPYC).", "r²SCAN+rVV10 relaxation of a slab in our DFT code, 4 runs (120 to 240 atoms): 147 to 4,101 s each on 16 vCPUs (Intel Xeon).", "r²SCAN+rVV10 single point of a slab in our DFT code, 3 runs (120 to 240 atoms): 57 to 1,023 s each on 16 vCPUs (Intel Xeon)."]}